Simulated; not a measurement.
{"formula": "Cu13MnGe3S16", "space_group": "P-43n", "property": "magnetic ground state among collinear orders", "method": {"name": "r²SCAN", "program": "dft", "known_error": "On metals of V to Ni other than oxides and halides in our tests, it told rightly whether a magnet has a net moment or is an antiferromagnet in 82 of 96, made strong magnets' net moments 14% too large on average, and gave moments to 13 of 22 that have no magnetic order. Its competing phases and elements may have used any of our builds. Put on one zero, their energies agreed within 0.13 meV per atom in nine of ten, but about one magnetic run in fifty ended in another state."}, "notes": ["The moments are spins alone, and a site's is that within a sphere whose radius is about 0.4 of its atom's shortest bond.", "A label such as Cu2 counts that element's sites, in the structure's order.", "Plain r²SCAN's moments in the antiferromagnetic metals that we tested were about right where the measured ones are large, but 1 to 2 μB too high where those are about 2 μB or less. Plain r²SCAN also gives moments, small or large, to many metals that have no magnetic order."], "caution": "Some of these results are doubtful; see the notes after them.", "structure": {"cell": {"a": 10.521}, "sites": [["Cu", "6c", 0.25, 0.5, 0], ["Cu", "8e", 0.2506, 0.2506, 0.2506], ["Cu", "12f", 0.2579, 0, 0], ["Mn", "2a", 0, 0, 0], ["Ge", "6d", 0.25, 0, 0.5], ["S", "8e", 0.377, 0.377, 0.377], ["S", "24i", 0.1225, 0.3734, 0.6283]], "relaxed_in": "r²SCAN", "starting_structure": "a guess, made by putting other elements into another crystal's structure, and relaxing or resizing it with learned potentials"}, "values": {"magnetic_order": "antiferromagnetic", "kind_of_order_is_decided_in_this_method": true, "net_moment_μB_per_formula_unit": 0.0, "site_moments_μB": {"Cu2": [0.08, -0.08], "Cu3": [0.05, -0.05], "Mn": [3.05, -3.05], "S1": [0.06, -0.06]}, "list_of_orders": [{"order": "the ground state's order (spins opposed in all of the Mn–Mn pairs at 9.11 Å)", "energy_meV_per_magnetic_atom": -19.9}, {"order": "spins opposed in half of the Mn–Mn pairs at 9.11 Å", "energy_meV_per_magnetic_atom": -15.5}, {"order": "parallel spins", "energy_meV_per_magnetic_atom": 0}, {"order": "no moments", "energy_meV_per_magnetic_atom": 920}]}, "ground_state": {"method": "r²SCAN", "program": "dft", "energy_above_hull_meV_per_atom": 0}, "notes_on_the_results": {"notes": ["By their coarse meshes of k-points, the list's energies can be several meV off.", "Spins are opposed in all of the Mn–Mn pairs at 9.11 Å and in none at 10.52 Å. The spins form alternating (100) layers, 5.3 Å apart. With its spins parallel, the net moment is 1.77 μB per formula unit, which counts the spin outside the spheres too.", "This is the lowest state found from eight collinear starts. The list's distances and energies, per Mn, are from rougher runs with fewer k-points, on the structure relaxed from parallel spins. With the two compared states relaxed and with the full k-points, this state lies 23 meV per Mn below parallel spins."]}}